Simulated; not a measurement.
{"material": "P6₃/mmc Zr₂InN(0001) on P-3m1 PtS₂(0001)", "family": "metals on semiconductors and insulators", "design": {"substrate": "PtS2", "film": "Zr2InN", "fit": 1}, "method": "One abrupt interface between two stoichiometric slabs in vacuum, at 0 K, with the film strained to the substrate. Indices are on the axes of each space group's standard setting. Each crystal was relaxed beforehand in r²SCAN+rVV10 in VASP. The learned potential PET-MAD ranked its faces and endings, and with D3 chose the arrangement, and but for magnetic metals and some other magnets set the film's thinning and inner displacements and each slab's far face, which DFT holds as they are. r²SCAN+rVV10 in our DFT code (PAW, 480 eV, dipole correction) relaxed up to 6 Å on each side of the interface, and the same atoms of each slab alone, for up to three pairs of endings. The values are those of the pair with the highest work of separation less the cost of its two cuts, which is the potential's less what the bare slabs gain in DFT. Band edges are those of the unstrained bulk crystals in HSE06, plus any spin–orbit shift from r²SCAN in VASP, lined up by the atoms' potentials in each slab's middle, and followed to the interface along any field there.", "check_against_measurements": {"summary": "The barriers were compared with published measurements on 249 pairs, whatever face was measured and with a pair's two barriers related by its measured gap, and were 0.45 eV off for electrons and 0.53 for holes (root mean square), with the largest misses on wide gaps. Their differences between two substrates under one metal beat predicting none, though for electrons only narrowly without the gaps of over 5 eV, but those between two metals on one substrate didn't: they were 0.44 eV off against 0.38, though 70% of those measured at 0.2 eV or more had the right sign. The works were compared with those of 62 pairs, mostly from liquid drops on ceramics or glass and then raised by 28% (the median by which the solid metals' calculated surface energies exceed their liquids' measured surface tensions), and were 0.76 J/m² too high on average, most of all on nitrides, SiC and diamond, and their differences were worse than predicting none (1.04 against 0.54 J/m²). The dipole is unchecked. Where two metals' barriers were calculated to differ by 0.65 eV or more, the measured difference was typically a third of that, so a ranking of metals is the calculation's, and may not hold in real contacts. The 25 electron barriers that were calculated at 0.6 eV or less, with 1.5 eV or more for holes, were 0.5 eV too low on average. About a fifth of the library was added after this comparison: most of its magnets, ordered alloys and semimetals, every crystal of over 24 atoms, and those with Pr, Nd or a noble gas. Eleven electron barriers with those metals, seven of them Cr's, were then 0.77 eV off, or 0.43 without Cr on BN, which was 2.2 eV too low. Three more were stopped unfinished.", "properties": {"electron barrier": {"bar": "missed, with an error in a change of substrate of 0.63 eV, against a bar of 0.40 and 1.31 for predicting no change", "least_change_taken_as_resolved": "0.65 eV"}, "hole barrier": {"bar": "missed, with an error in a change of substrate of 0.80 eV, against a bar of 0.40 and 1.71 for predicting no change", "least_change_taken_as_resolved": "0.8 eV"}}, "failed": {"a barrier's change between two metals on one substrate": "an error of 0.44 eV, against a bar of 0.40 and 0.38 for predicting no change", "work of separation": "an error in a change of 1.04 J/m², against a bar of 0.45 and 0.54 for predicting no change"}}, "known_limit": "Against measurements of liquid metals on crystals with a gap, this method's works of separation did worse than predicting no change. They are those of ideal, clean faces, and can be many times the measured ones, above all on diamond, SiC and nitrides.", "warnings": ["Nothing tests how far the two crystals would react in time, or whether this interface could be grown. Other faces, endings or oxygen contents can give very different values."], "caution": "Some of these results are doubtful; see the notes after them.", "substrate": {"formula": "PtS2", "space_group": "P-3m1", "lattice_lengths_A": [3.556, 3.556, 5.094], "face": "(0001)", "cells_in_the_ending": 1, "outer_planes_before_relaxing": "S, Pt at 1.2 Å, S at 2.5 Å", "on_the_relaxed_bare_face": "each element's outermost atom lies at a depth of 0.0 Å for S and 1.2 Å for Pt", "hse06_gap_eV": 1.2, "r2scan_rvv10_gap_without_spin_orbit_coupling_eV": 0.73, "spin_orbit_coupling_included": true, "bare_ionisation_energy_eV": 5.98, "bare_electron_affinity_eV": 4.78}, "film": {"formula": "Zr2InN", "space_group": "P6_3/mmc", "lattice_lengths_A": [3.285, 3.285, 14.876], "face": "(0001)", "cells_in_the_ending": 1, "outer_planes_before_relaxing": "Zr, N at 1.3 Å, Zr at 2.5 Å", "on_the_relaxed_bare_face": "each element's outermost atom lies at a depth of 0.0 Å for Zr, 1.3 Å for N and 5.1 Å for In", "note": "The lattice lengths are the unstrained crystal's, and the bare levels the strained film's.", "bare_work_function_eV": 4.68}, "fit": "9 cells of Zr₂InN(0001) on 7 of PtS₂(0001), with [2-1-10] along [5-4-10], in 76.7 Å² and 177 atoms; the film is strained by −4.5% and −4.5% in the plane and +3.1% along its normal", "values": {"electron_barrier_eV": 0.85, "hole_barrier_eV": 0.35, "work_of_separation_J_per_m2": 3.35, "shortest_distance_across_A": 2.5, "interface_dipole_eV": -0.94}, "standard_errors": {}, "definitions": {"electron_barrier_eV": "The substrate's conduction edge less the Fermi level.", "hole_barrier_eV": "The Fermi level less the substrate's valence edge.", "work_of_separation_J_per_m2": "The energy to part the interface into two relaxed slabs, with the film still strained.", "shortest_distance_across_A": "The shortest distance between an atom of the substrate and one of the film.", "interface_dipole_eV": "How far joining raises the film's levels against the substrate's, from where a common vacuum level puts them."}, "search": ["the learned potential PET-MAD, with D3's dispersion, relaxed 32 placings of 2 pairs of endings, and has a work of separation of 3.30 J/m² for this one", "PtS₂ ends, before relaxing and in one cell of its face, in S, Pt at 1.2 Å, S at 2.5 Å", "Zr₂InN ends, before relaxing and in one cell of its face, in Zr, N at 1.3 Å, Zr at 2.5 Å"], "other_endings": [], "bonding": "shortest distance across 2.50 Å (Zr–S, the film's atom first); contacts within 1.17 times their covalent radii and 0.7 Å of both atoms' shortest: Zr–S 24.8 per nm² at 2.50–2.77 Å, Zr–Pt 1.3 per nm² at 3.30 Å", "structure": {"cell_A": [[-1.778, 9.239, 0.0], [-7.112, -6.159, 0.0], [0.0, 0.0, 51.84]], "symbols": "S Pt S S Pt S S Pt S S Pt S S Pt S S Pt S S Pt S S Pt S S Pt S S Pt S S Pt S S Pt S S Pt S S Pt S S Pt S S Pt S S Pt S S Pt S S Pt S S Pt S S Pt S S Pt S S Pt S S Pt S S Pt S S Pt S S Pt S S Pt S S Pt S S Pt S S Pt S S Pt S S Pt S S Pt S S Pt S In Zr N Zr In Zr N Zr In Zr N Zr In Zr N Zr In Zr N Zr In Zr N Zr In Zr N Zr In Zr N Zr In Zr N Zr In Zr N Zr In Zr N Zr In Zr N Zr In Zr N Zr In Zr N Zr In Zr N Zr In Zr N Zr In Zr N Zr In Zr N Zr", "substrate_atoms": 105, "positions_from_the_learned_potential_A": [[-3.56, -2.06, 6.82], [-5.34, -3.09, 8.05], [-5.34, -1.03, 9.27], [-3.56, -2.05, 11.9], [-5.33, -3.08, 13.13], [-5.33, -1.03, 14.35], [-3.56, -2.05, 16.99], [-5.33, -3.08, 18.22], [-5.33, -1.03, 19.44], [-3.56, -2.05, 22.09], [-5.33, -3.08, 23.31], [-5.33, -1.03, 24.54], [-4.14, -2.39, 27.09], [-5.64, -3.16, 28.67], [-4.76, -0.42, 30.42], [-5.34, 1.02, 6.82], [-7.12, -0.01, 8.05], [-7.12, 2.05, 9.27], [-5.33, 1.03, 11.9], [-7.11, -0.0, 13.13], [-7.11, 2.05, 14.35], [-5.33, 1.03, 16.99], [-7.11, -0.0, 18.22], [-7.11, 2.05, 19.44], [-5.33, 1.03, 22.09], [-7.11, -0.0, 23.31], [-7.11, 2.05, 24.54], [-5.27, 0.94, 27.28], [-6.97, -0.08, 28.6], [-7.03, 2.01, 29.81], [-1.78, 1.02, 6.82], [-3.56, -0.01, 8.05], [-3.56, 2.05, 9.27], [-1.78, 1.03, 11.9], [-3.56, -0.0, 13.13], [-3.56, 2.05, 14.35], [-1.78, 1.03, 16.99], [-3.56, -0.0, 18.22], [-3.56, 2.05, 19.44], [-1.78, 1.03, 22.09], [-3.56, -0.0, 23.31], [-3.56, 2.05, 24.54], [-1.71, 1.12, 27.47], [-3.4, -0.33, 27.48], [-3.69, 2.76, 30.28], [-3.56, 4.1, 6.82], [-5.34, 3.07, 8.05], [-5.34, 5.13, 9.27], [-3.56, 4.11, 11.9], [-5.33, 3.08, 13.13], [-5.33, 5.13, 14.35], [-3.56, 4.11, 16.99], [-5.33, 3.08, 18.22], [-5.33, 5.13, 19.44], [-3.56, 4.11, 22.09], [-5.33, 3.08, 23.31], [-5.33, 5.13, 24.54], [-3.59, 4.18, 27.38], [-5.36, 3.13, 28.53], [-5.84, 5.51, 30.37], [-7.12, 4.1, 6.82], [-1.78, 9.23, 8.05], [-7.12, -4.11, 9.27], [-7.11, 4.11, 11.9], [0.0, 0.0, 13.13], [-7.11, -4.11, 14.35], [-7.11, 4.11, 16.99], [0.0, 0.0, 18.22], [-7.11, -4.11, 19.44], [-7.11, 4.11, 22.09], [0.0, 0.0, 23.31], [-7.11, -4.11, 24.54], [-7.23, 3.98, 27.44], [-1.84, 9.11, 28.69], [-7.46, -4.32, 30.28], [-7.12, -2.06, 6.82], [-1.78, 3.07, 8.05], [-1.78, 5.13, 9.27], [-7.11, -2.05, 11.9], [-1.78, 3.08, 13.13], [-1.78, 5.13, 14.35], [-7.11, -2.05, 16.99], [-1.78, 3.08, 18.22], [-1.78, 5.13, 19.44], [-7.11, -2.05, 22.09], [-1.78, 3.08, 23.31], [-1.78, 5.13, 24.54], [-7.24, -2.09, 27.45], [-1.88, 3.22, 28.75], [-1.28, 5.13, 30.31], [-1.78, 7.18, 6.82], [-3.56, 6.15, 8.05], [-1.78, -1.03, 9.27], [-1.78, 7.19, 11.9], [-3.56, 6.16, 13.13], [-1.78, -1.03, 14.35], [-1.78, 7.19, 16.99], [-3.56, 6.16, 18.22], [-1.78, -1.03, 19.44], [-1.78, 7.19, 22.09], [-3.56, 6.16, 23.31], [-1.78, -1.03, 24.54], [-1.67, 7.19, 27.34], [-3.75, 6.46, 27.49], [-3.3, 7.83, 30.38], [-5.88, 5.69, 45.02], [-4.69, 4.32, 42.46], [-6.47, 3.98, 41.17], [-5.88, 5.69, 39.85], [-4.69, 4.31, 37.33], [-5.87, 5.69, 34.81], [-6.45, 3.97, 33.52], [-4.68, 4.27, 32.22], [-4.69, -0.47, 45.02], [-3.51, -1.84, 42.46], [-5.29, -2.18, 41.17], [-4.69, -0.47, 39.85], [-3.51, -1.84, 37.33], [-4.69, -0.49, 34.81], [-5.27, -2.17, 33.47], [-3.49, -1.85, 32.1], [-5.28, 2.61, 45.02], [-4.1, 1.24, 42.46], [-5.88, 0.9, 41.17], [-5.29, 2.61, 39.85], [-4.1, 1.24, 37.33], [-5.28, 2.6, 34.84], [-5.89, 0.88, 33.51], [-4.11, 1.22, 32.23], [-3.51, 7.74, 45.02], [-2.32, 6.37, 42.46], [-4.1, 6.03, 41.17], [-3.51, 7.74, 39.85], [-2.32, 6.37, 37.33], [-3.51, 7.73, 34.82], [-4.1, 6.01, 33.48], [-2.32, 6.38, 32.23], [-2.32, 1.58, 45.02], [-1.14, 0.21, 42.46], [-2.91, -0.13, 41.17], [-2.32, 1.58, 39.85], [-1.14, 0.21, 37.33], [-2.32, 1.58, 34.82], [-2.9, -0.15, 33.49], [-1.11, 0.23, 32.25], [-2.91, 4.66, 45.02], [-1.73, 3.29, 42.46], [-3.51, 2.95, 41.17], [-2.92, 4.66, 39.85], [-1.73, 3.29, 37.33], [-2.91, 4.66, 34.82], [-3.48, 2.94, 33.55], [-1.73, 3.28, 32.14], [-8.25, 3.64, 45.02], [-7.06, 2.27, 42.46], [-1.73, 8.08, 41.17], [-8.25, 3.63, 39.85], [-7.06, 2.26, 37.33], [-8.24, 3.64, 34.85], [-1.72, 8.09, 33.53], [-7.06, 2.26, 32.3], [-7.06, -2.52, 45.02], [-5.88, -3.89, 42.46], [-0.54, 1.92, 41.17], [-7.06, -2.53, 39.85], [-5.88, -3.9, 37.33], [-7.06, -2.53, 34.82], [-0.55, 1.94, 33.55], [-5.87, -3.89, 32.23], [-7.65, 0.56, 45.02], [-6.47, -0.81, 42.46], [-1.14, 5.0, 41.17], [-7.66, 0.55, 39.85], [-6.47, -0.82, 37.33], [-7.66, 0.54, 34.84], [-1.15, 4.97, 33.55], [-6.51, -0.82, 32.18]], "relaxed_positions_A": [[-3.56, -2.06, 6.82], [-5.34, -3.09, 8.05], [-5.34, -1.03, 9.27], [-3.56, -2.05, 11.9], [-5.33, -3.08, 13.13], [-5.33, -1.03, 14.35], [-3.56, -2.05, 16.99], [-5.33, -3.08, 18.22], [-5.33, -1.03, 19.44], [-3.56, -2.05, 22.09], [-5.33, -3.08, 23.31], [-5.33, -1.03, 24.54], [-4.16, -2.41, 27.05], [-5.61, -3.19, 28.62], [-4.74, -0.41, 30.5], [-5.34, 1.02, 6.82], [-7.12, -0.01, 8.05], [-7.12, 2.05, 9.27], [-5.33, 1.03, 11.9], [-7.11, 0.0, 13.13], [-7.11, 2.05, 14.35], [-5.33, 1.03, 16.99], [-7.11, 0.0, 18.22], [-7.11, 2.05, 19.44], [-5.33, 1.03, 22.09], [-7.11, 0.0, 23.31], [-7.11, 2.05, 24.54], [-5.27, 0.9, 27.3], [-7.02, -0.06, 28.57], [-7.02, 1.98, 29.81], [-1.78, 1.02, 6.82], [-3.56, -0.01, 8.05], [-3.56, 2.05, 9.27], [-1.78, 1.03, 11.9], [-3.56, 0.0, 13.13], [-3.56, 2.05, 14.35], [-1.78, 1.03, 16.99], [-3.56, 0.0, 18.22], [-3.56, 2.05, 19.44], [-1.78, 1.03, 22.09], [-3.56, 0.0, 23.31], [-3.56, 2.05, 24.54], [-1.73, 1.1, 27.56], [-3.4, -0.39, 27.58], [-3.72, 2.76, 30.3], [-3.56, 4.1, 6.82], [-5.34, 3.07, 8.05], [-5.34, 5.13, 9.27], [-3.56, 4.11, 11.9], [-5.33, 3.08, 13.13], [-5.33, 5.13, 14.35], [-3.56, 4.11, 16.99], [-5.33, 3.08, 18.22], [-5.33, 5.13, 19.44], [-3.56, 4.11, 22.09], [-5.33, 3.08, 23.31], [-5.33, 5.13, 24.54], [-3.58, 4.17, 27.43], [-5.35, 3.04, 28.5], [-5.85, 5.57, 30.45], [-7.12, 4.1, 6.82], [-1.78, 9.23, 8.05], [-7.12, -4.11, 9.27], [-7.11, 4.11, 11.9], [0.0, 0.0, 13.13], [-7.11, -4.11, 14.35], [-7.11, 4.11, 16.99], [0.0, 0.0, 18.22], [-7.11, -4.11, 19.44], [-7.11, 4.11, 22.09], [0.0, 0.0, 23.31], [-7.11, -4.11, 24.54], [-7.19, 3.95, 27.47], [-1.8, 9.16, 28.75], [-7.42, -4.31, 30.3], [-7.12, -2.06, 6.82], [-1.78, 3.07, 8.05], [-1.78, 5.13, 9.27], [-7.11, -2.05, 11.9], [-1.78, 3.08, 13.13], [-1.78, 5.13, 14.35], [-7.11, -2.05, 16.99], [-1.78, 3.08, 18.22], [-1.78, 5.13, 19.44], [-7.11, -2.05, 22.09], [-1.78, 3.08, 23.31], [-1.78, 5.13, 24.54], [-7.26, -2.1, 27.47], [-1.87, 3.21, 28.85], [-1.25, 5.16, 30.34], [-1.78, 7.18, 6.82], [-3.56, 6.15, 8.05], [-1.78, -1.03, 9.27], [-1.78, 7.19, 11.9], [-3.56, 6.16, 13.13], [-1.78, -1.03, 14.35], [-1.78, 7.19, 16.99], [-3.56, 6.16, 18.22], [-1.78, -1.03, 19.44], [-1.78, 7.19, 22.09], [-3.56, 6.16, 23.31], [-1.78, -1.03, 24.54], [-1.72, 7.24, 27.38], [-3.79, 6.48, 27.57], [-3.31, 7.84, 30.46], [-5.86, 5.7, 45.11], [-4.67, 4.33, 42.54], [-6.45, 3.99, 41.26], [-5.86, 5.7, 39.94], [-4.67, 4.33, 37.42], [-5.85, 5.69, 34.86], [-6.44, 3.99, 33.59], [-4.66, 4.3, 32.25], [-4.67, -0.46, 45.11], [-3.49, -1.83, 42.54], [-5.26, -2.17, 41.26], [-4.67, -0.46, 39.94], [-3.49, -1.83, 37.42], [-4.68, -0.47, 34.86], [-5.27, -2.16, 33.54], [-3.48, -1.82, 32.22], [-5.26, 2.62, 45.11], [-4.08, 1.25, 42.54], [-5.86, 0.91, 41.26], [-5.27, 2.62, 39.94], [-4.08, 1.25, 37.42], [-5.26, 2.62, 34.9], [-5.87, 0.9, 33.59], [-4.08, 1.23, 32.29], [-3.48, 7.76, 45.11], [-2.3, 6.39, 42.54], [-4.08, 6.04, 41.26], [-3.49, 7.75, 39.94], [-2.3, 6.38, 37.42], [-3.49, 7.74, 34.86], [-4.08, 6.02, 33.55], [-2.31, 6.39, 32.28], [-2.3, 1.6, 45.11], [-1.12, 0.23, 42.54], [-2.89, -0.12, 41.26], [-2.3, 1.6, 39.94], [-1.11, 0.22, 37.42], [-2.3, 1.59, 34.87], [-2.88, -0.11, 33.56], [-1.1, 0.24, 32.3], [-2.89, 4.68, 45.11], [-1.71, 3.31, 42.54], [-3.49, 2.96, 41.26], [-2.89, 4.67, 39.94], [-1.71, 3.3, 37.42], [-2.89, 4.67, 34.86], [-3.45, 2.96, 33.58], [-1.71, 3.28, 32.14], [-8.23, 3.65, 45.11], [-7.04, 2.28, 42.54], [-1.71, 8.1, 41.26], [-8.23, 3.65, 39.94], [-7.04, 2.28, 37.42], [-8.22, 3.65, 34.91], [-1.7, 8.1, 33.6], [-7.04, 2.27, 32.33], [-7.04, -2.51, 45.11], [-5.86, -3.88, 42.54], [-0.52, 1.94, 41.26], [-7.04, -2.51, 39.94], [-5.86, -3.88, 37.42], [-7.04, -2.52, 34.88], [-0.54, 1.98, 33.58], [-5.84, -3.87, 32.29], [-7.63, 0.57, 45.11], [-6.45, -0.8, 42.54], [-1.12, 5.02, 41.26], [-7.64, 0.57, 39.94], [-6.45, -0.8, 37.42], [-7.64, 0.56, 34.9], [-1.14, 4.97, 33.57], [-6.49, -0.8, 32.25]], "largest_force_eV_per_A": 0.044}, "notes_on_the_results": {"warnings": ["The joined cell has rearranged, moving an atom of S in PtS₂ by 1.2 Å, and another search could end elsewhere.", "The crystals have begun to react or mix, and the values include that. These atoms have lost at least half of their shortest bonds to their own crystal, and are bonded to the other: 3 S of PtS₂ (from Pt to Zr)."]}, "run_times": ["structure search with the learned potential PET-MAD and D3 (177 atoms): 265 s on 16 vCPUs (AMD EPYC).", "r²SCAN+rVV10 potentials and edges of a bulk crystal in our DFT code (3 atoms): 4 s on 16 vCPUs (AMD EPYC).", "HSE06 band edges of a bulk crystal in our DFT code (3 atoms): 6 s on 16 vCPUs (Intel Xeon).", "r²SCAN+rVV10 relaxation of a slab in our DFT code, 3 runs (72 to 177 atoms): 81 to 561 s each on 16 vCPUs (Intel Xeon).", "r²SCAN+rVV10 single point of a slab in our DFT code (177 atoms): 231 s on 60 vCPUs (AMD EPYC).", "r²SCAN+rVV10 single point of a slab in our DFT code, 2 runs (72 to 105 atoms): 109 to 173 s each on 16 vCPUs (Intel Xeon)."]}